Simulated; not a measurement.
{"material": "P6₃/mmc NiAs(10-10) on P4/nmm LaCuOSe(100)", "family": "metals on semiconductors and insulators", "design": {"substrate": "LaCuOSe", "film": "NiAs", "fit": 1}, "method": "One abrupt interface between two stoichiometric slabs in vacuum, at 0 K, with the film strained to the substrate. Indices are on the axes of each space group's standard setting. Each crystal was relaxed beforehand in r²SCAN+rVV10 in VASP. The learned potential PET-MAD ranked its faces and endings, and with D3 chose the arrangement, and but for magnetic metals and some other magnets set the film's thinning and inner displacements and each slab's far face, which DFT holds as they are. r²SCAN+rVV10 in our DFT code (PAW, 480 eV, dipole correction) relaxed up to 6 Å on each side of the interface, and the same atoms of each slab alone, for up to three pairs of endings. The values are those of the pair with the highest work of separation less the cost of its two cuts, which is the potential's less what the bare slabs gain in DFT. Band edges are those of the unstrained bulk crystals in HSE06, plus any spin–orbit shift from r²SCAN in VASP, lined up by the atoms' potentials in each slab's middle, and followed to the interface along any field there.", "check_against_measurements": {"summary": "The barriers were compared with published measurements on 249 pairs, whatever face was measured and with a pair's two barriers related by its measured gap, and were 0.45 eV off for electrons and 0.53 for holes (root mean square), with the largest misses on wide gaps. Their differences between two substrates under one metal beat predicting none, though for electrons only narrowly without the gaps of over 5 eV, but those between two metals on one substrate didn't: they were 0.44 eV off against 0.38, though 70% of those measured at 0.2 eV or more had the right sign. The works were compared with those of 62 pairs, mostly from liquid drops on ceramics or glass and then raised by 28% (the median by which the solid metals' calculated surface energies exceed their liquids' measured surface tensions), and were 0.76 J/m² too high on average, most of all on nitrides, SiC and diamond, and their differences were worse than predicting none (1.04 against 0.54 J/m²). The dipole is unchecked. Where two metals' barriers were calculated to differ by 0.65 eV or more, the measured difference was typically a third of that, so a ranking of metals is the calculation's, and may not hold in real contacts. The 25 electron barriers that were calculated at 0.6 eV or less, with 1.5 eV or more for holes, were 0.5 eV too low on average. About a fifth of the library was added after this comparison: most of its magnets, ordered alloys and semimetals, every crystal of over 24 atoms, and those with Pr, Nd or a noble gas. Eleven electron barriers with those metals, seven of them Cr's, were then 0.77 eV off, or 0.43 without Cr on BN, which was 2.2 eV too low. Three more were stopped unfinished.", "properties": {"electron barrier": {"bar": "missed, with an error in a change of substrate of 0.63 eV, against a bar of 0.40 and 1.31 for predicting no change", "least_change_taken_as_resolved": "0.65 eV"}, "hole barrier": {"bar": "missed, with an error in a change of substrate of 0.80 eV, against a bar of 0.40 and 1.71 for predicting no change", "least_change_taken_as_resolved": "0.8 eV"}}, "failed": {"a barrier's change between two metals on one substrate": "an error of 0.44 eV, against a bar of 0.40 and 0.38 for predicting no change", "work of separation": "an error in a change of 1.04 J/m², against a bar of 0.45 and 0.54 for predicting no change"}}, "known_limit": "Against measurements of liquid metals on crystals with a gap, this method's works of separation did worse than predicting no change. They are those of ideal, clean faces, and can be many times the measured ones, above all on diamond, SiC and nitrides.", "warnings": ["Nothing tests how far the two crystals would react in time, or whether this interface could be grown. Other faces, endings or oxygen contents can give very different values."], "substrate": {"formula": "LaCuOSe", "space_group": "P4/nmm", "lattice_lengths_A": [4.043, 4.043, 8.748], "face": "(100)", "cells_in_the_ending": 1, "outer_planes_before_relaxing": "LaCuOSe, LaCuOSe at 2.0 Å", "on_the_relaxed_bare_face": "each element's outermost atom lies at a depth of 0.0 Å for Se, 0.0 Å for O, 0.2 Å for La and 0.7 Å for Cu", "hse06_gap_eV": 2.62, "r2scan_rvv10_gap_without_spin_orbit_coupling_eV": 1.82, "spin_orbit_coupling_included": true, "bare_ionisation_energy_eV": 4.31, "bare_electron_affinity_eV": 1.68}, "film": {"formula": "NiAs", "space_group": "P6_3/mmc", "lattice_lengths_A": [3.593, 3.593, 4.999], "face": "(10-10)", "cells_in_the_ending": 1, "outer_planes_before_relaxing": "As, Ni₂ at 1.0 Å, As at 2.1 Å", "on_the_relaxed_bare_face": "each element's outermost atom lies at a depth of 0.0 Å for As and 1.1 Å for Ni", "note": "The lattice lengths are the unstrained crystal's, and the bare levels the strained film's.", "bare_work_function_eV": 5.01}, "fit": "6 cells of NiAs(10-10) on 3 of LaCuOSe(100), with [2-42-3] along [001], in 106.1 Å² and 204 atoms; the film is strained by +0.3% and −1.8% in the plane and +0.9% along its normal", "values": {"electron_barrier_eV": 1.92, "hole_barrier_eV": 0.7, "work_of_separation_J_per_m2": 0.69, "shortest_distance_across_A": 1.89, "interface_dipole_eV": 1.4}, "standard_errors": {}, "definitions": {"electron_barrier_eV": "The substrate's conduction edge less the Fermi level.", "hole_barrier_eV": "The Fermi level less the substrate's valence edge.", "work_of_separation_J_per_m2": "The energy to part the interface into two relaxed slabs, with the film still strained.", "shortest_distance_across_A": "The shortest distance between an atom of the substrate and one of the film.", "interface_dipole_eV": "How far joining raises the film's levels against the substrate's, from where a common vacuum level puts them."}, "search": ["the learned potential PET-MAD, with D3's dispersion, relaxed 32 placings, and has a work of separation of 0.83 J/m² for this one", "LaCuOSe ends, before relaxing and in one cell of its face, in LaCuOSe, LaCuOSe at 2.0 Å", "NiAs ends, before relaxing and in one cell of its face, in As, Ni₂ at 1.0 Å, As at 2.1 Å"], "other_endings": [], "bonding": "shortest distance across 1.89 Å (As–O, the film's atom first); contacts within 1.17 times their covalent radii and 0.7 Å of both atoms' shortest: As–O 0.9 per nm² at 1.89 Å, As–Cu 2.8 per nm² at 2.43–2.46 Å, As–Se 0.9 per nm² at 2.55 Å, As–La 1.9 per nm² at 3.00–3.12 Å, Ni–La 3.8 per nm² at 3.26–3.63 Å", "structure": {"cell_A": [[0.0, 8.748, 0.0], [-12.128, 0.0, 0.0], [0.0, 0.0, 43.2]], "symbols": "La Cu O Se La Cu O Se La Cu O Se La Cu O Se La Cu O Se La Cu O Se La Cu O Se La Cu O Se La Cu O Se La Cu O Se La Cu O Se La Cu O Se La Cu O Se La Cu O Se La Cu O Se La Cu O Se La Cu O Se La Cu O Se La Cu O Se La Cu O Se La Cu O Se La Cu O Se La Cu O Se La Cu O Se La Cu O Se La Cu O Se La Cu O Se As Ni Ni As As Ni Ni As As Ni Ni As As Ni Ni As As Ni Ni As As Ni Ni As As Ni Ni As As Ni Ni As As Ni Ni As As Ni Ni As As Ni Ni As As Ni Ni As As Ni Ni As As Ni Ni As As Ni Ni As As Ni Ni As As Ni Ni As As Ni Ni As As Ni Ni As As Ni Ni As As Ni Ni As As Ni Ni As As Ni Ni As As Ni Ni As", "substrate_atoms": 108, "positions_from_the_learned_potential_A": [[-6.06, 2.94, 7.01], [-8.08, 8.45, 7.36], [-8.08, 3.96, 6.83], [-6.06, 7.38, 6.77], [-8.08, 5.52, 8.7], [-6.06, 8.58, 8.95], [-6.06, 4.32, 8.79], [-8.08, 1.45, 9.0], [-6.06, 3.16, 10.92], [-8.08, 8.65, 10.95], [-8.08, 4.39, 10.84], [-6.06, 7.19, 10.93], [-8.09, 5.61, 12.91], [-6.06, 0.0, 12.91], [-6.06, 4.37, 12.91], [-8.09, 1.47, 12.91], [-6.06, 3.14, 14.93], [-8.09, 0.0, 14.93], [-8.09, 4.37, 14.93], [-6.06, 7.28, 14.93], [-8.09, 5.61, 16.95], [-6.06, 0.0, 16.95], [-6.06, 4.37, 16.95], [-8.09, 1.47, 16.95], [-6.05, 3.15, 18.94], [-8.09, 8.71, 18.96], [-8.11, 4.36, 18.98], [-6.07, 7.23, 18.92], [-8.07, 5.56, 21.04], [-6.06, 8.6, 20.96], [-6.04, 4.33, 20.94], [-8.11, 1.32, 21.05], [-6.07, 2.96, 22.83], [-8.05, 8.26, 22.95], [-8.08, 4.07, 22.78], [-5.89, 7.23, 22.95], [-2.02, 2.94, 7.01], [-4.04, 8.45, 7.36], [-4.04, 3.96, 6.83], [-2.02, 7.38, 6.77], [-4.04, 5.52, 8.7], [-2.01, 8.58, 8.95], [-2.02, 4.32, 8.79], [-4.04, 1.45, 9.0], [-2.02, 3.16, 10.92], [-4.04, 8.65, 10.95], [-4.04, 4.39, 10.84], [-2.02, 7.19, 10.93], [-4.04, 5.61, 12.91], [-2.02, 0.0, 12.91], [-2.02, 4.37, 12.91], [-4.04, 1.47, 12.91], [-2.02, 3.14, 14.93], [-4.04, 0.0, 14.93], [-4.04, 4.37, 14.93], [-2.02, 7.28, 14.93], [-4.04, 5.61, 16.95], [-2.02, 0.0, 16.95], [-2.02, 4.37, 16.95], [-4.04, 1.47, 16.95], [-2.02, 3.18, 18.97], [-4.06, 8.67, 18.9], [-4.02, 4.4, 18.98], [-2.0, 7.23, 18.96], [-4.03, 5.55, 21.11], [-1.97, 0.21, 20.63], [-1.98, 4.31, 21.09], [-4.07, 1.46, 20.85], [-2.18, 2.95, 23.01], [-4.17, 0.15, 22.98], [-4.04, 4.08, 22.9], [-1.88, 7.8, 22.87], [-10.11, 2.94, 7.01], [-12.12, 8.45, 7.36], [-12.13, 3.96, 6.83], [-10.1, 7.38, 6.77], [-12.13, 5.52, 8.7], [-10.1, 8.58, 8.95], [-10.11, 4.32, 8.79], [-12.12, 1.45, 9.0], [-10.11, 3.16, 10.92], [-12.12, 8.65, 10.95], [-12.13, 4.39, 10.84], [-10.1, 7.19, 10.93], [0.0, 5.61, 12.91], [-10.11, 0.0, 12.91], [-10.11, 4.37, 12.91], [0.0, 1.47, 12.91], [-10.11, 3.14, 14.93], [0.0, 0.0, 14.93], [0.0, 4.37, 14.93], [-10.11, 7.28, 14.93], [0.0, 5.61, 16.95], [-10.11, 0.0, 16.95], [-10.11, 4.37, 16.95], [0.0, 1.47, 16.95], [-10.13, 3.15, 18.96], [-12.08, 8.73, 18.96], [-0.02, 4.41, 18.98], [-10.12, 7.24, 18.93], [-0.04, 5.61, 21.06], [-10.11, 8.59, 20.99], [-10.2, 4.36, 20.99], [-12.07, 1.49, 21.03], [-10.05, 3.16, 22.96], [-11.74, 0.17, 23.19], [-0.12, 4.28, 23.25], [-10.16, 7.09, 22.88], [-3.35, 4.39, 36.43], [-5.34, 5.13, 35.36], [-3.39, 6.57, 35.36], [-3.35, 0.02, 34.53], [-4.36, 5.85, 33.36], [-6.39, 6.58, 32.37], [-4.35, 8.04, 32.37], [-2.34, 7.31, 31.32], [-3.35, 4.39, 30.31], [-5.36, 5.13, 29.24], [-3.34, 6.56, 29.29], [-3.38, 8.74, 28.27], [-4.27, 5.85, 27.13], [-4.38, 3.68, 26.24], [-2.23, 5.0, 26.14], [-2.36, 7.25, 25.26], [-9.42, 4.39, 36.43], [-11.4, 5.13, 35.36], [-9.45, 6.57, 35.36], [-9.41, 0.02, 34.53], [-10.42, 5.85, 33.36], [-0.32, 6.58, 32.37], [-10.42, 8.04, 32.37], [-8.4, 7.31, 31.32], [-9.41, 4.39, 30.31], [-11.43, 5.1, 29.29], [-9.44, 6.61, 29.24], [-9.33, 0.08, 28.25], [-10.52, 5.73, 27.18], [-10.36, 3.45, 26.14], [-8.47, 5.32, 26.27], [-8.26, 7.55, 25.28], [-5.37, 7.31, 36.43], [-7.36, 8.05, 35.36], [-5.41, 0.73, 35.36], [-5.37, 2.94, 34.53], [-6.38, 0.02, 33.36], [-8.41, 0.75, 32.37], [-6.37, 2.21, 32.37], [-4.36, 1.48, 31.32], [-5.37, 7.31, 30.31], [-7.37, 8.05, 29.28], [-5.38, 0.77, 29.26], [-5.35, 2.95, 28.26], [-6.46, 0.05, 27.11], [-6.37, 6.6, 26.41], [-4.36, 8.06, 26.23], [-4.32, 1.41, 25.1], [-11.44, 7.31, 36.43], [-1.29, 8.05, 35.36], [-11.47, 0.73, 35.36], [-11.44, 2.94, 34.53], [-0.32, 0.02, 33.36], [-2.34, 0.75, 32.37], [-0.31, 2.21, 32.37], [-10.42, 1.48, 31.32], [-11.43, 7.31, 30.31], [-1.34, 8.04, 29.28], [-11.43, 0.73, 29.26], [-11.44, 2.91, 28.23], [-0.29, 0.04, 27.15], [-0.35, 6.6, 26.23], [-10.33, 7.92, 26.4], [-10.78, 1.13, 25.13], [-7.4, 1.47, 36.43], [-9.38, 2.22, 35.36], [-7.43, 3.65, 35.36], [-7.39, 5.85, 34.53], [-8.4, 2.93, 33.36], [-10.43, 3.66, 32.37], [-8.4, 5.12, 32.37], [-6.38, 4.39, 31.32], [-7.39, 1.48, 30.31], [-9.42, 2.23, 29.26], [-7.39, 3.66, 29.27], [-7.42, 5.85, 28.32], [-8.27, 3.1, 27.08], [-8.6, 0.98, 26.1], [-6.31, 2.21, 26.23], [-6.43, 4.49, 25.35], [-1.33, 1.47, 36.43], [-3.31, 2.22, 35.36], [-1.37, 3.65, 35.36], [-1.33, 5.85, 34.53], [-2.34, 2.93, 33.36], [-4.37, 3.66, 32.37], [-2.33, 5.12, 32.37], [-0.32, 4.39, 31.32], [-1.33, 1.48, 30.31], [-3.34, 2.19, 29.27], [-1.33, 3.65, 29.24], [-1.34, 5.84, 28.24], [-2.4, 2.89, 27.17], [-2.34, 0.72, 26.28], [-0.39, 2.3, 26.19], [-0.12, 4.47, 25.12]], "relaxed_positions_A": [[-6.06, 2.94, 7.01], [-8.08, 8.45, 7.36], [-8.08, 3.96, 6.83], [-6.06, 7.38, 6.77], [-8.08, 5.52, 8.7], [-6.06, 8.58, 8.95], [-6.06, 4.32, 8.79], [-8.08, 1.45, 9.0], [-6.06, 3.16, 10.92], [-8.08, 8.65, 10.95], [-8.08, 4.39, 10.84], [-6.06, 7.19, 10.93], [-8.09, 5.61, 12.91], [-6.06, 0.0, 12.91], [-6.06, 4.37, 12.91], [-8.09, 1.47, 12.91], [-6.06, 3.14, 14.93], [-8.09, 0.0, 14.93], [-8.09, 4.37, 14.93], [-6.06, 7.28, 14.93], [-8.09, 5.61, 16.95], [-6.06, 0.0, 16.95], [-6.06, 4.37, 16.95], [-8.09, 1.47, 16.95], [-6.05, 3.14, 18.95], [-8.07, 8.72, 18.96], [-8.09, 4.36, 18.98], [-6.06, 7.24, 18.92], [-8.04, 5.59, 21.04], [-6.04, 8.63, 20.95], [-6.02, 4.35, 20.95], [-8.09, 1.37, 21.03], [-6.03, 3.0, 22.84], [-8.03, 8.38, 22.93], [-8.04, 4.13, 22.85], [-5.91, 7.26, 22.94], [-2.02, 2.94, 7.01], [-4.04, 8.45, 7.36], [-4.04, 3.96, 6.83], [-2.02, 7.38, 6.77], [-4.04, 5.52, 8.7], [-2.01, 8.58, 8.95], [-2.02, 4.32, 8.79], [-4.04, 1.45, 9.0], [-2.02, 3.16, 10.92], [-4.04, 8.65, 10.95], [-4.04, 4.39, 10.84], [-2.02, 7.19, 10.93], [-4.04, 5.61, 12.91], [-2.02, 0.0, 12.91], [-2.02, 4.37, 12.91], [-4.04, 1.47, 12.91], [-2.02, 3.14, 14.93], [-4.04, 0.0, 14.93], [-4.04, 4.37, 14.93], [-2.02, 7.28, 14.93], [-4.04, 5.61, 16.95], [-2.02, 0.0, 16.95], [-2.02, 4.37, 16.95], [-4.04, 1.47, 16.95], [-2.01, 3.17, 18.98], [-4.04, 8.69, 18.91], [-4.01, 4.4, 18.99], [-2.0, 7.23, 18.95], [-4.01, 5.57, 21.11], [-1.98, 0.17, 20.65], [-1.96, 4.34, 21.09], [-4.05, 1.47, 20.88], [-2.14, 2.98, 23.04], [-4.14, 0.13, 23.03], [-4.02, 4.11, 22.93], [-1.85, 7.8, 22.92], [-10.11, 2.94, 7.01], [-12.12, 8.45, 7.36], [-12.13, 3.96, 6.83], [-10.1, 7.38, 6.77], [-12.13, 5.52, 8.7], [-10.1, 8.58, 8.95], [-10.11, 4.32, 8.79], [-12.12, 1.45, 9.0], [-10.11, 3.16, 10.92], [-12.12, 8.65, 10.95], [-12.13, 4.39, 10.84], [-10.1, 7.19, 10.93], [0.0, 5.61, 12.91], [-10.11, 0.0, 12.91], [-10.11, 4.37, 12.91], [0.0, 1.47, 12.91], [-10.11, 3.14, 14.93], [0.0, 0.0, 14.93], [0.0, 4.37, 14.93], [-10.11, 7.28, 14.93], [0.0, 5.61, 16.95], [-10.11, 0.0, 16.95], [-10.11, 4.37, 16.95], [0.0, 1.47, 16.95], [-10.11, 3.15, 18.97], [-12.09, 8.75, 18.97], [-0.0, 4.41, 18.99], [-10.1, 7.26, 18.94], [-0.01, 5.62, 21.05], [-10.12, 8.64, 21.0], [-10.16, 4.38, 21.0], [-12.08, 1.49, 21.02], [-9.98, 3.16, 22.94], [-11.73, 0.14, 23.15], [-0.08, 4.26, 23.23], [-10.11, 7.13, 22.91], [-3.39, 4.39, 36.48], [-5.37, 5.13, 35.4], [-3.42, 6.56, 35.41], [-3.39, 0.01, 34.57], [-4.39, 5.85, 33.41], [-6.42, 6.57, 32.42], [-4.39, 8.04, 32.42], [-2.37, 7.3, 31.37], [-3.38, 4.39, 30.35], [-5.4, 5.11, 29.3], [-3.38, 6.55, 29.35], [-3.43, 8.7, 28.3], [-4.34, 5.79, 27.15], [-4.39, 3.65, 26.25], [-2.08, 4.8, 26.18], [-2.51, 6.98, 25.24], [-9.45, 4.39, 36.48], [-11.43, 5.13, 35.4], [-9.49, 6.56, 35.41], [-9.45, 0.01, 34.57], [-10.46, 5.85, 33.41], [-0.36, 6.57, 32.42], [-10.45, 8.04, 32.42], [-8.44, 7.3, 31.37], [-9.45, 4.39, 30.35], [-11.48, 5.11, 29.36], [-9.46, 6.6, 29.29], [-9.37, 0.08, 28.28], [-10.56, 5.76, 27.25], [-10.34, 3.4, 26.17], [-8.53, 5.33, 26.3], [-8.3, 7.65, 25.26], [-5.41, 7.3, 36.48], [-7.39, 8.05, 35.4], [-5.44, 0.73, 35.41], [-5.41, 2.93, 34.57], [-6.42, 0.01, 33.41], [-8.44, 0.74, 32.42], [-6.41, 2.2, 32.42], [-4.39, 1.47, 31.37], [-5.41, 7.3, 30.35], [-7.41, 8.05, 29.33], [-5.42, 0.77, 29.29], [-5.38, 2.94, 28.29], [-6.47, 0.05, 27.13], [-6.45, 6.6, 26.38], [-4.37, 8.0, 26.25], [-4.33, 1.38, 25.14], [-11.47, 7.3, 36.48], [-1.33, 8.05, 35.4], [-11.51, 0.73, 35.41], [-11.47, 2.93, 34.57], [-0.35, 0.01, 33.41], [-2.38, 0.74, 32.42], [-0.35, 2.2, 32.42], [-10.46, 1.47, 31.37], [-11.47, 7.3, 30.35], [-1.38, 8.04, 29.35], [-11.45, 0.73, 29.28], [-11.47, 2.93, 28.26], [-0.3, 0.06, 27.19], [-0.43, 6.63, 26.28], [-10.38, 7.93, 26.4], [-10.88, 1.18, 25.18], [-7.43, 1.47, 36.48], [-9.41, 2.21, 35.4], [-7.47, 3.65, 35.41], [-7.43, 5.85, 34.57], [-8.44, 2.93, 33.41], [-10.46, 3.66, 32.42], [-8.43, 5.12, 32.42], [-6.42, 4.39, 31.37], [-7.43, 1.47, 30.35], [-9.44, 2.23, 29.3], [-7.42, 3.67, 29.31], [-7.43, 5.87, 28.34], [-8.28, 3.13, 27.13], [-8.72, 1.04, 26.15], [-6.36, 2.19, 26.27], [-6.45, 4.49, 25.4], [-1.37, 1.47, 36.48], [-3.35, 2.21, 35.4], [-1.4, 3.65, 35.41], [-1.36, 5.85, 34.57], [-2.37, 2.93, 33.41], [-4.4, 3.66, 32.42], [-2.37, 5.12, 32.42], [-0.35, 4.39, 31.37], [-1.36, 1.47, 30.35], [-3.38, 2.16, 29.32], [-1.37, 3.64, 29.28], [-1.38, 5.84, 28.28], [-2.49, 2.77, 27.19], [-2.33, 0.61, 26.31], [-0.47, 2.45, 26.2], [0.02, 4.55, 25.09]], "largest_force_eV_per_A": 0.063}, "run_times": ["structure search with the learned potential PET-MAD and D3 (204 atoms): 323 s on 16 vCPUs (Intel Xeon).", "r²SCAN+rVV10 potentials and edges of a bulk crystal in our DFT code (8 atoms): 5 s on 16 vCPUs (AMD EPYC).", "HSE06 band edges of a bulk crystal in our DFT code (8 atoms): 14 s on 16 vCPUs (Intel Xeon).", "r²SCAN+rVV10 relaxation of a slab in our DFT code, 3 runs (96 to 204 atoms): 120 to 1,669 s each on 16 vCPUs (Intel Xeon).", "r²SCAN+rVV10 single point of a slab in our DFT code (204 atoms): 995 s on 60 vCPUs (Intel Xeon).", "r²SCAN+rVV10 single point of a slab in our DFT code, 2 runs (96 to 108 atoms): 217 to 347 s each on 16 vCPUs (Intel Xeon)."]}